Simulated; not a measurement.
{"formula": "Cs2PoO3", "space_group": "P321", "property": "orbital make-up of the electronic states", "method": {"name": "r²SCAN+rVV10, with Löwdin's projections of the states", "program": "our DFT code", "known_error": "In our tests on 61 crystals, our DFT code and VASP agreed within 0.05 eV on a centre and 1 point on a share nine times in ten, but another choice of orbitals often changes a share by 10 to 60% of itself, and typically moves a centre by 0.1 eV, or by 0.3 for an early metal's d and 0.7 for a metal's p."}, "notes": ["Our DFT code projects the states on free atoms' orbitals, made orthogonal by Löwdin's method, and our own script averages over energy, so counts and shares are approximate.", "A shell's centre is the mean energy of the middle 80% of its filled states, over all its element's atoms, and its marks are the means around their 10% and 90% points. Its count includes its share of the bonds, so a formally empty shell has one too.", "What a shell has below the lowest energy that is counted, as in the 2s bands of N, O and F, is left out, so its count can be short.", "Energies are from the valence-band top, and states are counted down to −12 eV, or −17 for Cs 5p. A shell may have gaps between its marks, so its centre is a mean and needn't be a level. Weight in a distant band can pull a mark far out, and the centre too.", "The shares of the highest filled and the lowest empty state are means over any states that are degenerate with them. Those within 0.3 eV can differ, since a flatter band nearby can outweigh that state.", "The rest of the states lies in shells that aren't named, such as most elements' outer s, or in no orbital, as between the atoms. Most metals' empty p shells aren't projected on, so their neighbours' counts and shares take in part of that weight.", "The empty d shell of Cs isn't projected on, so the other atoms' shares take in part of that weight.", "These states are calculated without spin–orbit coupling, which would split Cs 5p and Po 6p.", "The remaining notes are on the crystal's structure and ground state.", "Nearly all the compounds of Po from which the hull is built are copies of like elements' compounds, so a missing competing phase is likelier than usual."], "caution": "The crystal's structure or ground state is in some doubt; see the notes after the results.", "structure": {"cell": {"a": 6.795, "c": 7.779}, "sites": [["Cs", "1a", 0, 0, 0], ["Cs", "1b", 0, 0, 0.5], ["Cs", "2d", "1/3", "2/3", 0.1156], ["Po", "2d", "1/3", "2/3", 0.6367], ["O", "6g", 0.1121, 0.3875, 0.757]], "relaxed_in": "r²SCAN+rVV10", "starting_structure": "a guess, made by putting other elements into another crystal's structure, with its cell estimated from like compounds, by learned potentials and a fit to DFT's volumes"}, "values": {"filled_shells": {"Cs 5p": {"electrons_per_atom": 5.9, "centre_eV": -6.66, "lower_mark_eV": -7.1, "upper_mark_eV": -5.8}, "Po 6p": {"electrons_per_atom": 2.1, "centre_eV": -2.99, "lower_mark_eV": -5.2, "upper_mark_eV": -2.1}, "O 2p": {"electrons_per_atom": 5.1, "centre_eV": -1.14, "lower_mark_eV": -3.5, "upper_mark_eV": -0.2}}, "shares_within_0.3_eV_of_the_valence_band_top_percent": {"O 2p": 88, "Po 6p": 3, "the rest": 9}, "shares_within_0.3_eV_of_the_conduction_band_bottom_percent": {"Po 6p": 43, "O 2p": 28, "the rest": 29}, "shares_of_the_highest_filled_state_percent": {"O 2p": 85, "Po 6p": 4, "the rest": 11}, "shares_of_the_lowest_empty_state_percent": {"Po 6p": 38, "O 2p": 27, "the rest": 35}}, "ground_state": {"method": "r²SCAN+rVV10", "program": "our DFT code", "energy_above_hull_meV_per_atom": 0, "magnetic_order": "none"}, "notes_on_the_results": {"notes": ["The highest energy at which Cs 5p holds most of the states is −5.88 eV, and the next band begins 2.50 eV above that.", "The remaining notes are on the crystal's structure and ground state.", "Spin–orbit coupling narrows the gap in r²SCAN+rVV10 little, if at all. In our tests on such compounds of Pb, Bi or Po, that gap was typically 20 to 30% narrower than HSE06's, which may itself be too wide."]}, "run_times": {"this_property": ["Our DFT code, r²SCAN+rVV10 single point with density of states (12 atoms, 100 k-points, 700-point k-mesh for the density of states): 54 s on 16 vCPUs (Intel Xeon)."]}}